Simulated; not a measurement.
{"material": "Pbam Ru₅Si₃(010) on R-3m YOF(0001)", "family": "metals on semiconductors and insulators", "design": {"substrate": "YOF", "film": "Ru5Si3", "fit": 1}, "method": "One abrupt interface between two stoichiometric slabs in vacuum, at 0 K, with the film strained to the substrate. Indices are on the axes of each space group's standard setting. Each crystal was relaxed beforehand in r²SCAN+rVV10 in VASP. The learned potential PET-MAD ranked its faces and endings, and with D3 chose the arrangement, and but for magnetic metals and some other magnets set the film's thinning and inner displacements and each slab's far face, which DFT holds as they are. r²SCAN+rVV10 in our DFT code (PAW, 480 eV, dipole correction) relaxed up to 6 Å on each side of the interface, and the same atoms of each slab alone, for up to three pairs of endings. The values are those of the pair with the highest work of separation less the cost of its two cuts, which is the potential's less what the bare slabs gain in DFT. Band edges are those of the unstrained bulk crystals in HSE06, plus any spin–orbit shift from r²SCAN in VASP, lined up by the atoms' potentials in each slab's middle, and followed to the interface along any field there.", "check_against_measurements": {"summary": "The barriers were compared with published measurements on 249 pairs, whatever face was measured and with a pair's two barriers related by its measured gap, and were 0.45 eV off for electrons and 0.53 for holes (root mean square), with the largest misses on wide gaps. Their differences between two substrates under one metal beat predicting none, though for electrons only narrowly without the gaps of over 5 eV, but those between two metals on one substrate didn't: they were 0.44 eV off against 0.38, though 70% of those measured at 0.2 eV or more had the right sign. The works were compared with those of 62 pairs, mostly from liquid drops on ceramics or glass and then raised by 28% (the median by which the solid metals' calculated surface energies exceed their liquids' measured surface tensions), and were 0.76 J/m² too high on average, most of all on nitrides, SiC and diamond, and their differences were worse than predicting none (1.04 against 0.54 J/m²). The dipole is unchecked. Where two metals' barriers were calculated to differ by 0.65 eV or more, the measured difference was typically a third of that, so a ranking of metals is the calculation's, and may not hold in real contacts. The 25 electron barriers that were calculated at 0.6 eV or less, with 1.5 eV or more for holes, were 0.5 eV too low on average. About a fifth of the library was added after this comparison: most of its magnets, ordered alloys and semimetals, every crystal of over 24 atoms, and those with Pr, Nd or a noble gas. Eleven electron barriers with those metals, seven of them Cr's, were then 0.77 eV off, or 0.43 without Cr on BN, which was 2.2 eV too low. Three more were stopped unfinished.", "properties": {"electron barrier": {"bar": "missed, with an error in a change of substrate of 0.63 eV, against a bar of 0.40 and 1.31 for predicting no change", "least_change_taken_as_resolved": "0.65 eV"}, "hole barrier": {"bar": "missed, with an error in a change of substrate of 0.80 eV, against a bar of 0.40 and 1.71 for predicting no change", "least_change_taken_as_resolved": "0.8 eV"}}, "failed": {"a barrier's change between two metals on one substrate": "an error of 0.44 eV, against a bar of 0.40 and 0.38 for predicting no change", "work of separation": "an error in a change of 1.04 J/m², against a bar of 0.45 and 0.54 for predicting no change"}}, "known_limit": "Against measurements of liquid metals on crystals with a gap, this method's works of separation did worse than predicting no change. They are those of ideal, clean faces, and can be many times the measured ones, above all on diamond, SiC and nitrides. Our DFT code often warns that a k-mesh, which is shifted off Γ, lacks the crystal's symmetry. For 107 bulk crystals with that warning, the HSE06 gaps were within 0.1 eV of VASP's. Its effect on the slabs is untested.", "warnings": ["Nothing tests how far the two crystals would react in time, or whether this interface could be grown. Other faces, endings or oxygen contents can give very different values."], "substrate": {"formula": "YOF", "space_group": "R-3m", "lattice_lengths_A": [3.786, 3.786, 18.832], "face": "(0001)", "cells_in_the_ending": 1, "outer_planes_before_relaxing": "F, Y at 1.0 Å, O at 1.6 Å", "on_the_relaxed_bare_face": "each element's outermost atom lies at a depth of 0.0 Å for F, 1.1 Å for Y and 1.6 Å for O", "hse06_gap_eV": 6.66, "r2scan_rvv10_gap_without_spin_orbit_coupling_eV": 5.47, "spin_orbit_coupling_included": true, "bare_ionisation_energy_eV": 7.54, "bare_electron_affinity_eV": 0.88}, "film": {"formula": "Ru5Si3", "space_group": "Pbam", "lattice_lengths_A": [5.232, 9.775, 4.016], "face": "(010)", "cells_in_the_ending": 1, "outer_planes_before_relaxing": "RuSi, RuSi at 1.2 Å, Ru at 2.2 Å, Ru at 2.7 Å", "on_the_relaxed_bare_face": "each element's outermost atom lies at a depth of 0.0 Å for Si and 0.0 Å for Ru", "note": "The lattice lengths are the unstrained crystal's, and the bare levels the strained film's.", "bare_work_function_eV": 4.56}, "fit": "4 cells of Ru₅Si₃(010) on 7 of YOF(0001), with [101] along [10-10], in 86.9 Å² and 222 atoms; the film is strained by +4.0% and −0.6% in the plane and −1.3% along its normal", "values": {"electron_barrier_eV": 3.06, "hole_barrier_eV": 3.6, "work_of_separation_J_per_m2": 0.59, "shortest_distance_across_A": 2.3, "interface_dipole_eV": 0.62}, "standard_errors": {}, "definitions": {"electron_barrier_eV": "The substrate's conduction edge less the Fermi level.", "hole_barrier_eV": "The Fermi level less the substrate's valence edge.", "work_of_separation_J_per_m2": "The energy to part the interface into two relaxed slabs, with the film still strained.", "shortest_distance_across_A": "The shortest distance between an atom of the substrate and one of the film.", "interface_dipole_eV": "How far joining raises the film's levels against the substrate's, from where a common vacuum level puts them."}, "search": ["the learned potential PET-MAD, with D3's dispersion, relaxed 48 placings of 3 pairs of endings, and has a work of separation of 0.79 J/m² for this one", "YOF ends, before relaxing and in one cell of its face, in F, Y at 1.0 Å, O at 1.6 Å", "Ru₅Si₃ ends, before relaxing and in one cell of its face, in RuSi, RuSi at 1.2 Å, Ru at 2.2 Å, Ru at 2.7 Å"], "other_endings": ["in the same DFT with Ru₅Si₃ ending in RuSi, Ru at 1.2 Å, Ru at 1.6 Å, RuSi at 2.6 Å, which ranks 0.11 J/m² behind: electron barrier 3.14 eV, hole barrier 3.52 eV, dipole +0.70 eV and work of separation 0.47 J/m², with a bare work function of 4.71 eV for Ru₅Si₃ and Ru–F nearest across (its joined cell's furthest atom, of Ru, moved 0.79 Å)", "in the same DFT with Ru₅Si₃ ending in RuSi, RuSi at 1.3 Å, RuSi at 2.5 Å, which ranks 0.39 J/m² behind: electron barrier 2.85 eV, hole barrier 3.81 eV, dipole +1.09 eV and work of separation 0.50 J/m², with a bare work function of 4.82 eV for Ru₅Si₃ and Si–F nearest across (its joined cell's furthest atom, of Ru, moved 0.84 Å)"], "bonding": "shortest distance across 2.30 Å (Ru–F, the film's atom first); contacts within 1.17 times their covalent radii and 0.7 Å of both atoms' shortest: Ru–F 3.5 per nm² at 2.30–2.32 Å, Si–Y 2.3 per nm² at 3.42–3.47 Å", "structure": {"cell_A": [[0.0, 6.558, 0.0], [-13.251, -3.279, 0.0], [0.0, 0.0, 46.08]], "symbols": "F Y O O Y F F Y O O Y F F Y O O Y F F Y O O Y F F Y O O Y F F Y O O Y F F Y O O Y F F Y O O Y F F Y O O Y F F Y O O Y F F Y O O Y F F Y O O Y F F Y O O Y F F Y O O Y F F Y O O Y F F Y O O Y F F Y O O Y F F Y O O Y F F Y O O Y F F Y O O Y F F Y O O Y F Ru Si Ru Ru Si Ru Ru Si Ru Si Ru Ru Si Ru Ru Si Ru Si Ru Ru Si Ru Ru Si Ru Si Ru Ru Si Ru Ru Si Ru Si Ru Ru Si Ru Ru Si Ru Si Ru Ru Si Ru Ru Si Ru Si Ru Ru Si Ru Ru Si Ru Si Ru Ru Si Ru Ru Si Ru Si Ru Ru Si Ru Ru Si Ru Si Ru Ru Si Ru Ru Si Ru Si Ru Ru Si Ru Ru Si Ru Si Ru Ru Si Ru Ru Si", "substrate_atoms": 126, "positions_from_the_learned_potential_A": [[-9.46, 1.1, 6.79], [-11.36, 2.19, 7.86], [-11.36, 0.0, 8.43], [-11.36, 2.19, 10.11], [-0.0, 0.0, 10.67], [-9.47, 1.09, 11.73], [-9.47, 3.28, 13.09], [-9.47, 1.09, 14.14], [-11.36, 2.19, 14.69], [-9.47, 1.09, 16.41], [-11.36, 2.19, 16.96], [-11.36, 0.0, 18.01], [-11.37, 2.17, 19.41], [-0.01, -0.0, 20.42], [-9.46, 1.07, 20.98], [-9.43, 3.25, 22.66], [-9.5, 1.07, 23.23], [-11.37, 2.19, 24.15], [-5.68, 1.1, 6.79], [-7.57, 2.19, 7.86], [-7.57, 0.0, 8.43], [-7.57, 2.19, 10.11], [-9.47, 3.28, 10.67], [-5.68, 1.09, 11.73], [-5.68, 3.28, 13.09], [-5.68, 1.09, 14.14], [-7.57, 2.19, 14.69], [-5.68, 1.09, 16.41], [-7.57, 2.19, 16.96], [-7.57, 0.0, 18.01], [-7.56, 2.19, 19.41], [-9.46, 3.26, 20.41], [-5.67, 1.11, 21.01], [-5.68, 3.27, 22.75], [-5.71, 1.1, 23.25], [-7.68, 2.17, 24.41], [-7.57, 4.38, 6.79], [-9.46, -1.09, 7.86], [-9.46, 3.28, 8.43], [-9.46, -1.09, 10.11], [-11.36, 0.0, 10.67], [-7.57, 4.37, 11.73], [-7.57, -0.0, 13.09], [-7.57, 4.37, 14.14], [-9.47, -1.09, 14.69], [-7.57, 4.37, 16.41], [-9.47, -1.09, 16.96], [-9.47, 3.28, 18.01], [-9.46, -1.11, 19.41], [-11.36, -0.02, 20.41], [-7.56, 4.38, 21.0], [-7.54, 0.01, 22.71], [-7.61, 4.38, 23.23], [-9.47, -1.12, 24.16], [-1.89, 1.1, 6.79], [-3.79, 2.19, 7.86], [-3.78, 0.0, 8.43], [-3.79, 2.19, 10.11], [-5.68, 3.28, 10.67], [-1.89, 1.09, 11.73], [-1.89, 3.28, 13.09], [-1.89, 1.09, 14.14], [-3.79, 2.19, 14.69], [-1.89, 1.09, 16.41], [-3.79, 2.19, 16.96], [-3.79, 0.0, 18.01], [-3.79, 2.21, 19.42], [-5.69, 3.29, 20.42], [-1.89, 1.1, 21.0], [-1.92, 3.24, 22.74], [-1.87, 1.1, 23.26], [-3.83, 2.33, 24.62], [-3.78, 4.38, 6.79], [-5.68, -1.09, 7.86], [-5.68, 3.28, 8.43], [-5.68, -1.09, 10.11], [-7.57, 0.0, 10.67], [-3.79, 4.37, 11.73], [-3.79, -0.0, 13.09], [-3.79, 4.37, 14.14], [-5.68, -1.09, 14.69], [-3.79, 4.37, 16.41], [-5.68, -1.09, 16.96], [-5.68, 3.28, 18.01], [-5.67, -1.09, 19.41], [-7.57, -0.0, 20.41], [-3.79, 4.4, 21.03], [-3.77, 0.07, 22.74], [-3.8, 4.4, 23.22], [-5.56, -1.03, 24.33], [-11.36, -2.18, 6.79], [-13.25, -1.09, 7.86], [-13.25, 3.28, 8.43], [-13.25, -1.09, 10.11], [-1.89, 3.28, 10.67], [-11.36, -2.19, 11.73], [-11.36, -0.0, 13.09], [-11.36, -2.19, 14.14], [-13.25, -1.09, 14.69], [-11.36, -2.19, 16.41], [-13.25, -1.09, 16.96], [-13.25, -3.28, 18.01], [-0.01, 2.19, 19.42], [-1.89, 3.28, 20.43], [-11.36, -2.22, 20.99], [-11.37, -0.03, 22.66], [-11.32, -2.21, 23.23], [-13.16, -1.01, 24.37], [-13.25, 1.1, 6.79], [-1.89, 5.46, 7.86], [-1.89, 3.28, 8.43], [-1.89, 5.47, 10.11], [-3.79, 0.0, 10.67], [-13.25, 1.09, 11.73], [-0.0, 6.56, 13.09], [-13.25, 1.09, 14.14], [-1.89, 5.46, 14.69], [-0.0, 4.37, 16.41], [-1.89, 5.46, 16.96], [-1.89, 3.28, 18.01], [-1.91, 5.47, 19.41], [-3.78, 0.03, 20.42], [-0.02, 4.38, 21.02], [-0.04, 0.02, 22.72], [-13.21, 1.1, 23.24], [-1.96, 5.34, 24.3], [-3.91, 5.51, 39.29], [-5.52, 3.5, 39.25], [-4.92, 0.99, 38.6], [-3.35, 2.96, 38.21], [-4.3, 5.04, 37.08], [-6.0, 2.94, 36.94], [-5.45, 0.34, 36.02], [-3.75, 2.43, 35.93], [-4.87, 4.32, 34.84], [-6.65, 2.11, 34.64], [-4.3, 1.76, 33.75], [-2.64, 3.8, 33.31], [-5.0, 4.16, 32.42], [-6.53, 2.27, 32.17], [-3.8, 2.39, 31.09], [-5.36, 0.31, 31.11], [-4.45, 4.92, 29.9], [-5.89, 3.0, 29.91], [-4.97, 0.97, 28.85], [-3.13, 2.9, 28.35], [-3.83, 5.04, 27.56], [-5.72, 3.41, 27.55], [-5.49, -0.33, 26.45], [-4.35, 1.82, 26.44], [-10.53, 3.87, 39.29], [-12.14, 1.86, 39.25], [-11.54, -0.65, 38.6], [-9.98, 1.32, 38.21], [-10.92, 3.4, 37.08], [-12.63, 1.3, 36.94], [-12.08, -1.3, 36.02], [-10.37, 0.79, 35.93], [-11.49, 2.68, 34.84], [-0.02, 3.75, 34.64], [-10.92, 0.12, 33.75], [-9.26, 2.16, 33.31], [-11.62, 2.52, 32.42], [-13.15, 0.63, 32.17], [-10.43, 0.8, 31.15], [-12.05, -1.32, 31.15], [-10.87, 3.42, 29.95], [-12.46, 1.57, 29.82], [-11.71, -0.56, 28.99], [-9.78, 1.31, 28.57], [-10.92, 3.23, 27.41], [-12.47, 1.39, 27.37], [-12.21, -1.31, 26.42], [-10.36, 0.59, 26.47], [-7.22, 1.41, 39.29], [-8.83, -0.6, 39.25], [-8.23, 3.45, 38.6], [-6.66, -1.14, 38.21], [-7.61, 0.94, 37.08], [-9.31, -1.16, 36.94], [-8.77, 2.79, 36.02], [-7.06, -1.67, 35.93], [-8.18, 0.22, 34.84], [-9.96, -1.99, 34.64], [-7.61, 4.22, 33.75], [-5.95, -0.29, 33.31], [-8.31, 0.06, 32.42], [-9.84, -1.83, 32.17], [-7.09, -1.72, 31.16], [-8.76, 2.86, 31.16], [-7.64, 0.93, 30.22], [-9.19, -0.97, 29.87], [-8.13, 3.34, 28.96], [-6.89, -0.91, 28.6], [-7.21, 1.3, 27.74], [-9.59, -1.43, 27.59], [-8.61, 2.56, 26.38], [-7.48, -1.85, 26.57], [-0.59, 3.05, 39.29], [-2.2, 1.04, 39.25], [-1.6, 5.09, 38.6], [-0.04, 0.5, 38.21], [-0.99, 2.58, 37.08], [-2.69, 0.48, 36.94], [-2.14, 4.43, 36.02], [-0.44, -0.03, 35.93], [-1.55, 1.86, 34.84], [-3.34, -0.35, 34.64], [-0.98, 5.85, 33.75], [-12.58, -1.93, 33.31], [-1.68, 1.7, 32.42], [-3.22, -0.19, 32.17], [-0.43, -0.07, 31.15], [-2.23, 4.44, 31.12], [-1.06, 2.52, 30.14], [-2.54, 0.63, 29.76], [-1.59, 5.05, 28.98], [-13.21, -2.7, 28.6], [-0.82, 2.72, 27.7], [-2.59, 0.46, 27.3], [-1.74, 4.54, 26.36], [-0.39, -0.02, 26.42]], "relaxed_positions_A": [[-9.46, 1.1, 6.79], [-11.36, 2.19, 7.86], [-11.36, 0.0, 8.43], [-11.36, 2.19, 10.11], [-0.0, 0.0, 10.67], [-9.47, 1.09, 11.73], [-9.47, 3.28, 13.09], [-9.47, 1.09, 14.14], [-11.36, 2.19, 14.69], [-9.47, 1.09, 16.41], [-11.36, 2.19, 16.96], [-11.36, 0.0, 18.01], [-11.35, 2.18, 19.36], [-0.01, 0.0, 20.42], [-9.45, 1.07, 20.96], [-9.43, 3.26, 22.63], [-9.48, 1.07, 23.22], [-11.35, 2.2, 24.09], [-5.68, 1.1, 6.79], [-7.57, 2.19, 7.86], [-7.57, 0.0, 8.43], [-7.57, 2.19, 10.11], [-9.47, 3.28, 10.67], [-5.68, 1.09, 11.73], [-5.68, 3.28, 13.09], [-5.68, 1.09, 14.14], [-7.57, 2.19, 14.69], [-5.68, 1.09, 16.41], [-7.57, 2.19, 16.96], [-7.57, 0.0, 18.01], [-7.56, 2.19, 19.37], [-9.46, 3.27, 20.4], [-5.66, 1.11, 20.99], [-5.7, 3.29, 22.7], [-5.66, 1.12, 23.26], [-7.68, 2.21, 24.35], [-7.57, 4.38, 6.79], [-9.46, -1.09, 7.86], [-9.46, 3.28, 8.43], [-9.46, -1.09, 10.11], [-11.36, 0.0, 10.67], [-7.57, 4.37, 11.73], [-7.57, 0.0, 13.09], [-7.57, 4.37, 14.14], [-9.47, -1.09, 14.69], [-7.57, 4.37, 16.41], [-9.47, -1.09, 16.96], [-9.47, 3.28, 18.01], [-9.46, -1.1, 19.37], [-11.35, -0.01, 20.4], [-7.56, 4.39, 20.97], [-7.52, 0.02, 22.69], [-7.6, 4.39, 23.23], [-9.47, -1.1, 24.1], [-1.89, 1.1, 6.79], [-3.79, 2.19, 7.86], [-3.78, 0.0, 8.43], [-3.79, 2.19, 10.11], [-5.68, 3.28, 10.67], [-1.89, 1.09, 11.73], [-1.89, 3.28, 13.09], [-1.89, 1.09, 14.14], [-3.79, 2.19, 14.69], [-1.89, 1.09, 16.41], [-3.79, 2.19, 16.96], [-3.79, 0.0, 18.01], [-3.79, 2.2, 19.37], [-5.68, 3.29, 20.42], [-1.9, 1.1, 20.97], [-1.87, 3.25, 22.66], [-1.9, 1.11, 23.26], [-3.76, 2.27, 24.29], [-3.78, 4.38, 6.79], [-5.68, -1.09, 7.86], [-5.68, 3.28, 8.43], [-5.68, -1.09, 10.11], [-7.57, 0.0, 10.67], [-3.79, 4.37, 11.73], [-3.79, 0.0, 13.09], [-3.79, 4.37, 14.14], [-5.68, -1.09, 14.69], [-3.79, 4.37, 16.41], [-5.68, -1.09, 16.96], [-5.68, 3.28, 18.01], [-5.67, -1.08, 19.37], [-7.55, 0.01, 20.42], [-3.79, 4.38, 21.0], [-3.76, 0.03, 22.69], [-3.79, 4.37, 23.22], [-5.55, -1.03, 24.32], [-11.36, -2.18, 6.79], [-13.25, -1.09, 7.86], [-13.25, 3.28, 8.43], [-13.25, -1.09, 10.11], [-1.89, 3.28, 10.67], [-11.36, -2.19, 11.73], [-11.36, 0.0, 13.09], [-11.36, -2.19, 14.14], [-13.25, -1.09, 14.69], [-11.36, -2.19, 16.41], [-13.25, -1.09, 16.96], [-13.25, -3.28, 18.01], [-0.0, 2.19, 19.37], [-1.89, 3.28, 20.42], [-11.36, -2.21, 20.97], [-11.37, -0.01, 22.62], [-11.33, -2.21, 23.21], [-13.14, -1.03, 24.3], [-13.25, 1.1, 6.79], [-1.89, 5.46, 7.86], [-1.89, 3.28, 8.43], [-1.89, 5.47, 10.11], [-3.79, 0.0, 10.67], [-13.25, 1.09, 11.73], [0.0, 6.56, 13.09], [-13.25, 1.09, 14.14], [-1.89, 5.46, 14.69], [0.0, 4.37, 16.41], [-1.89, 5.46, 16.96], [-1.89, 3.28, 18.01], [-1.9, 5.46, 19.37], [-3.78, 0.02, 20.42], [0.0, 4.38, 20.97], [-0.06, 0.02, 22.69], [-13.21, 1.09, 23.22], [-1.95, 5.27, 24.3], [-3.96, 5.48, 39.38], [-5.57, 3.47, 39.34], [-4.97, 0.96, 38.69], [-3.4, 2.93, 38.3], [-4.35, 5.01, 37.17], [-6.05, 2.91, 37.03], [-5.51, 0.31, 36.11], [-3.8, 2.4, 36.02], [-4.92, 4.29, 34.93], [-6.7, 2.08, 34.73], [-4.35, 1.73, 33.84], [-2.69, 3.77, 33.4], [-5.05, 4.13, 32.51], [-6.58, 2.24, 32.26], [-3.83, 2.36, 31.17], [-5.4, 0.27, 31.21], [-4.47, 4.91, 29.98], [-5.93, 3.0, 30.0], [-5.04, 0.97, 28.96], [-3.16, 2.9, 28.47], [-3.85, 5.05, 27.61], [-5.74, 3.44, 27.64], [-5.57, -0.32, 26.51], [-4.43, 1.76, 26.69], [-10.58, 3.84, 39.38], [-12.19, 1.83, 39.34], [-11.59, -0.68, 38.69], [-10.03, 1.29, 38.3], [-10.98, 3.37, 37.17], [-12.68, 1.27, 37.03], [-12.13, -1.33, 36.11], [-10.42, 0.76, 36.02], [-11.54, 2.65, 34.93], [-0.07, 3.72, 34.73], [-10.97, 0.09, 33.84], [-9.31, 2.14, 33.4], [-11.67, 2.49, 32.51], [-13.2, 0.6, 32.26], [-10.46, 0.79, 31.22], [-12.06, -1.34, 31.24], [-10.85, 3.45, 29.93], [-12.45, 1.59, 29.85], [-11.76, -0.57, 29.07], [-9.82, 1.29, 28.65], [-10.95, 3.19, 27.34], [-12.49, 1.39, 27.4], [-12.24, -1.32, 26.5], [-10.36, 0.53, 26.53], [-7.27, 1.39, 39.38], [-8.88, -0.62, 39.34], [-8.28, 3.42, 38.69], [-6.71, -1.16, 38.3], [-7.66, 0.91, 37.17], [-9.36, -1.19, 37.03], [-8.82, 2.77, 36.11], [-7.11, -1.7, 36.02], [-8.23, 0.19, 34.93], [-10.01, -2.02, 34.73], [-7.66, 4.19, 33.84], [-6.0, -0.32, 33.4], [-8.36, 0.03, 32.51], [-9.89, -1.86, 32.26], [-7.15, -1.74, 31.24], [-8.8, 2.85, 31.24], [-7.69, 0.9, 30.29], [-9.25, -1.01, 29.95], [-8.15, 3.33, 29.02], [-6.92, -0.93, 28.7], [-7.27, 1.28, 27.8], [-9.65, -1.47, 27.66], [-8.65, 2.54, 26.43], [-7.55, -1.82, 26.64], [-0.64, 3.03, 39.38], [-2.25, 1.01, 39.34], [-1.65, 5.06, 38.69], [-0.09, 0.48, 38.3], [-1.04, 2.55, 37.17], [-2.74, 0.45, 37.03], [-2.19, 4.4, 36.11], [-0.49, -0.06, 36.02], [-1.6, 1.83, 34.93], [-3.39, -0.38, 34.73], [-1.03, 5.83, 33.84], [-12.63, -1.96, 33.4], [-1.73, 1.67, 32.51], [-3.27, -0.22, 32.26], [-0.47, -0.11, 31.25], [-2.27, 4.41, 31.19], [-1.08, 2.48, 30.23], [-2.59, 0.6, 29.83], [-1.62, 5.05, 29.04], [-13.23, -2.72, 28.69], [-0.85, 2.68, 27.8], [-2.58, 0.46, 27.36], [-1.76, 4.47, 26.45], [-0.44, -0.02, 26.49]], "largest_force_eV_per_A": 0.07}, "run_times": ["structure search with the learned potential PET-MAD and D3 (222 atoms): 372 s on 16 vCPUs (AMD EPYC).", "r²SCAN+rVV10 potentials and edges of a bulk crystal in our DFT code (6 atoms): 11 s on 16 vCPUs (AMD EPYC).", "HSE06 band edges of a bulk crystal in our DFT code (6 atoms): 9 s on 16 vCPUs (AMD EPYC).", "r²SCAN+rVV10 relaxation of a slab in our DFT code, 8 runs (96 to 222 atoms): 158 to 4,129 s each on 16 vCPUs (Intel Xeon).", "r²SCAN+rVV10 single point of a slab in our DFT code, 3 runs (222 atoms): 437 to 507 s each on 60 vCPUs (Intel Xeon).", "r²SCAN+rVV10 single point of a slab in our DFT code, 4 runs (96 to 126 atoms): 111 to 400 s each on 16 vCPUs (Intel Xeon)."]}